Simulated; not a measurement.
{"series": "Ordered monolayers: R = undecyl; bare rutile SnO₂(110); 3.11 molecules per nm²", "what_changes": "the head", "about": "These values are gathered from the members' own records, and the series may have further members that aren't given here. A pair of members is compared in the methods that have both. The methods disagree on it if two put it in opposite orders, each by more than any stated margin, and it's otherwise too close to tell if one is within that margin. Signs are counted likewise. A percentage is null where the mean size is within the margin. Agreement between methods doesn't show that they're right.", "quantities": [{"quantity": "the energy of the equation, per molecule, in eV", "methods_and_checks": ["Plane-wave PAW DFT in VASP 6.6.1, at 0 K with no vibrations. rev-vdW-DF2 relaxed the structures, and r²SCAN+rVV10, optB88-vdW and BEEF-vdW are single points on those. These calculations missed our marks against measured monolayers, as their changes of work function are off by 69 to 87%, mostly too negative, and their energies are unchecked. A second, harder search of 55 random layers found a packing over 0.1 eV lower for 3 of them, by up to 0.3 eV (16%). It moved their changes of work function, which depend strongly on the packing, by about 0.14 eV (12%) on average, and by up to 1.6 eV."], "members": [{"member": "R–COOH → RCOO* + H*", "rev-vdW-DF2": -3.1, "r²SCAN+rVV10": -3.42, "optB88-vdW": -3.57, "BEEF-vdW": -2.7}, {"member": "R–PO(OH)₂ → RPO₃H* + H*", "note": "A proton has passed between the cell's heads, which hold 0 and 2 acidic H, so the equation gives only their average form.", "rev-vdW-DF2": -4.08, "r²SCAN+rVV10": -4.53, "optB88-vdW": -4.57, "BEEF-vdW": -3.41}, {"member": "R–SH → RS* + H*", "rev-vdW-DF2": -2.63, "r²SCAN+rVV10": -2.89, "optB88-vdW": -3.05, "BEEF-vdW": -2.02}], "agreement": {"margin": 0.1, "all methods": {"on_each_member's_sign": {"agree": 3, "disagree": 0}, "on_each_pair's_order": {"agree": 3, "disagree": 0}}, "r²SCAN+rVV10 against rev-vdW-DF2": {"on_each_member's_sign": {"agree": 3, "disagree": 0}, "on_each_pair's_order": {"agree": 3, "disagree": 0}, "mean_difference": -0.343, "mean_absolute_difference_as_percent_of_the_mean_size": 10.5, "mean_absolute_difference_in_changes_between_members_as_percent_of_their_mean_size": 13.1}, "optB88-vdW against rev-vdW-DF2": {"on_each_member's_sign": {"agree": 3, "disagree": 0}, "on_each_pair's_order": {"agree": 3, "disagree": 0}, "mean_difference": -0.46, "mean_absolute_difference_as_percent_of_the_mean_size": 14.1, "mean_absolute_difference_in_changes_between_members_as_percent_of_their_mean_size": 4.8}, "BEEF-vdW against rev-vdW-DF2": {"on_each_member's_sign": {"agree": 3, "disagree": 0}, "on_each_pair's_order": {"agree": 3, "disagree": 0}, "mean_difference": 0.56, "mean_absolute_difference_as_percent_of_the_mean_size": 17.1, "mean_absolute_difference_in_changes_between_members_as_percent_of_their_mean_size": 18.6}}}, {"quantity": "the change of work function, in eV", "methods_and_checks": ["Plane-wave PAW DFT in VASP 6.6.1, at 0 K with no vibrations. rev-vdW-DF2 relaxed the structures, and r²SCAN+rVV10, optB88-vdW and BEEF-vdW are single points on those. These calculations missed our marks against measured monolayers, as their changes of work function are off by 69 to 87%, mostly too negative, and their energies are unchecked. A second, harder search of 55 random layers found a packing over 0.1 eV lower for 3 of them, by up to 0.3 eV (16%). It moved their changes of work function, which depend strongly on the packing, by about 0.14 eV (12%) on average, and by up to 1.6 eV."], "members": [{"member": "R–COOH → RCOO* + H*", "rev-vdW-DF2": -1.74, "r²SCAN+rVV10": -1.8, "optB88-vdW": -1.74, "BEEF-vdW": -1.67}, {"member": "R–PO(OH)₂ → RPO₃H* + H*", "note": "A proton has passed between the cell's heads, which hold 0 and 2 acidic H, so the equation gives only their average form.", "rev-vdW-DF2": -1.34, "r²SCAN+rVV10": -1.38, "optB88-vdW": -1.33, "BEEF-vdW": -1.27}, {"member": "R–SH → RS* + H*", "rev-vdW-DF2": -1.38, "r²SCAN+rVV10": -1.38, "optB88-vdW": -1.38, "BEEF-vdW": -1.32}], "agreement": {"margin": 0.3, "all methods": {"on_each_member's_sign": {"agree": 3, "disagree": 0}, "on_each_pair's_order": {"agree": 2, "disagree": 0, "too_close_to_tell": 1}}, "r²SCAN+rVV10 against rev-vdW-DF2": {"on_each_member's_sign": {"agree": 3, "disagree": 0}, "on_each_pair's_order": {"agree": 2, "disagree": 0, "too_close_to_tell": 1}, "mean_difference": -0.0333, "mean_absolute_difference_as_percent_of_the_mean_size": 2.2, "mean_absolute_difference_in_changes_between_members_as_percent_of_their_mean_size": null}, "optB88-vdW against rev-vdW-DF2": {"on_each_member's_sign": {"agree": 3, "disagree": 0}, "on_each_pair's_order": {"agree": 2, "disagree": 0, "too_close_to_tell": 1}, "mean_difference": 0.00333, "mean_absolute_difference_as_percent_of_the_mean_size": 0.2, "mean_absolute_difference_in_changes_between_members_as_percent_of_their_mean_size": null}, "BEEF-vdW against rev-vdW-DF2": {"on_each_member's_sign": {"agree": 3, "disagree": 0}, "on_each_pair's_order": {"agree": 2, "disagree": 0, "too_close_to_tell": 1}, "mean_difference": 0.0667, "mean_absolute_difference_as_percent_of_the_mean_size": 4.5, "mean_absolute_difference_in_changes_between_members_as_percent_of_their_mean_size": null}}}]}